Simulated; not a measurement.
{"series": "Wet etching by OH⁻, with 2 further water molecules: Si(OSiH₃)–OSiH₃, with OH or F on the centre", "what_changes": "the number of F groups on the centre", "about": "These values are gathered from the members' own records, and the series may have further members that aren't given here. A pair of members is compared in the methods that have both. The methods disagree on it if two put it in opposite orders, each by more than any stated margin, and it's otherwise too close to tell if one is within that margin. Signs are counted likewise. A percentage is null where the mean size is within the margin. Agreement between methods doesn't show that they're right.", "quantities": [{"quantity": "the free-energy barrier at 25 °C, in kJ/mol, as the largest rise from the separate reactants, their complex or an intermediate", "methods_and_checks": ["Each cluster is a free molecule, whose name gives the bond that breaks after a dash, or as atoms 1 and 2 of its SMILES, and one step's rate isn't a film's etch rate. The functionals' values are def2-TZVPD single points by PySCF 2.15.1, in SMD water unless another continuum is named, on B3LYP-D4's structures, which a learned potential proposed, and with B3LYP-D4's vibrations. Any CCSD(T) is Psi4 1.11's DLPNO, with MP2's correction to the basis limit and ωB97M-V's solvation. The separate reactants are the cluster alone, and the etchant with its waters, each at 1 mol/L but for water, which is pure. Every method's barrier is along the path whose top is the lowest found by ωB97M-V, though it may start from a minimum beside that path, and every method's highest free energy is on that same path, which needn't be the lowest by the other methods. These calculations missed their check against measurements. ωB97M-V's barriers are 13 kJ/mol (17%) off on average for molecules in water, and order 49 of 53 clearly different pairs rightly, but its differences are about as far off as the measured ones are large. Against films' etch rates it's 27 kJ/mol (30%) off for Si, Ge and their compounds, and 44 (54%) too low for metals' oxides. It orders only 24 of 35 clear pairs of films rightly, and wrongly makes nitride faster than silica in dilute HF, and Ge slower than Si in H₂O₂.", "Water's own path also runs in such a bath, so a barrier above water's doesn't mean that this etchant slows the step."], "members": [{"member": "Si(OSiH₃)(OH)₂–OSiH₃", "note": "Associative.", "ωB97M-V": 53.5, "PBE0-D3(BJ)": 61.4, "r²SCAN-D4": 54.7, "LC-ωPBE-D3(BJ)": 57.6, "CCSD(T)": 58.1, "ωB97M-V in C-PCM": 50.1}, {"member": "Si(OSiH₃)F₂–OSiH₃", "note": "Associative.", "ωB97M-V": 60.7, "PBE0-D3(BJ)": 56.3, "r²SCAN-D4": 53.1, "LC-ωPBE-D3(BJ)": 62.8, "CCSD(T)": 62.0, "ωB97M-V in C-PCM": 60.3}], "agreement": {"margin": 4.0, "all methods": {"on_each_member's_sign": {"agree": 2, "disagree": 0}, "on_each_pair's_order": {"agree": 0, "disagree": 1}}, "PBE0-D3(BJ) against ωB97M-V": {"on_each_member's_sign": {"agree": 2, "disagree": 0}, "on_each_pair's_order": {"agree": 0, "disagree": 1}, "mean_difference": 1.75, "mean_absolute_difference_as_percent_of_the_mean_size": 10.8, "mean_absolute_difference_in_changes_between_members_as_percent_of_their_mean_size": 170.8}, "r²SCAN-D4 against ωB97M-V": {"on_each_member's_sign": {"agree": 2, "disagree": 0}, "on_each_pair's_order": {"agree": 0, "disagree": 0, "too_close_to_tell": 1}, "mean_difference": -3.2, "mean_absolute_difference_as_percent_of_the_mean_size": 7.7, "mean_absolute_difference_in_changes_between_members_as_percent_of_their_mean_size": 122.2}, "LC-ωPBE-D3(BJ) against ωB97M-V": {"on_each_member's_sign": {"agree": 2, "disagree": 0}, "on_each_pair's_order": {"agree": 1, "disagree": 0}, "mean_difference": 3.1, "mean_absolute_difference_as_percent_of_the_mean_size": 5.4, "mean_absolute_difference_in_changes_between_members_as_percent_of_their_mean_size": 27.8}, "CCSD(T) against ωB97M-V": {"on_each_member's_sign": {"agree": 2, "disagree": 0}, "on_each_pair's_order": {"agree": 0, "disagree": 0, "too_close_to_tell": 1}, "mean_difference": 2.95, "mean_absolute_difference_as_percent_of_the_mean_size": 5.2, "mean_absolute_difference_in_changes_between_members_as_percent_of_their_mean_size": 45.8}, "ωB97M-V in C-PCM against ωB97M-V": {"on_each_member's_sign": {"agree": 2, "disagree": 0}, "on_each_pair's_order": {"agree": 1, "disagree": 0}, "mean_difference": -1.9, "mean_absolute_difference_as_percent_of_the_mean_size": 3.3, "mean_absolute_difference_in_changes_between_members_as_percent_of_their_mean_size": 41.7}}}, {"quantity": "the path's highest free energy above the separate reactants at 25 °C, in kJ/mol", "methods_and_checks": ["Each cluster is a free molecule, whose name gives the bond that breaks after a dash, or as atoms 1 and 2 of its SMILES, and one step's rate isn't a film's etch rate. The functionals' values are def2-TZVPD single points by PySCF 2.15.1, in SMD water unless another continuum is named, on B3LYP-D4's structures, which a learned potential proposed, and with B3LYP-D4's vibrations. Any CCSD(T) is Psi4 1.11's DLPNO, with MP2's correction to the basis limit and ωB97M-V's solvation. The separate reactants are the cluster alone, and the etchant with its waters, each at 1 mol/L but for water, which is pure. Every method's barrier is along the path whose top is the lowest found by ωB97M-V, though it may start from a minimum beside that path, and every method's highest free energy is on that same path, which needn't be the lowest by the other methods. These calculations missed their check against measurements. ωB97M-V's barriers are 13 kJ/mol (17%) off on average for molecules in water, and order 49 of 53 clearly different pairs rightly, but its differences are about as far off as the measured ones are large. Against films' etch rates it's 27 kJ/mol (30%) off for Si, Ge and their compounds, and 44 (54%) too low for metals' oxides. It orders only 24 of 35 clear pairs of films rightly, and wrongly makes nitride faster than silica in dilute HF, and Ge slower than Si in H₂O₂.", "Water's own path also runs in such a bath, so a barrier above water's doesn't mean that this etchant slows the step."], "members": [{"member": "Si(OSiH₃)(OH)₂–OSiH₃", "ωB97M-V": 26.6, "PBE0-D3(BJ)": 32.6, "r²SCAN-D4": 23.8, "LC-ωPBE-D3(BJ)": 34.3, "CCSD(T)": 32.1, "ωB97M-V in C-PCM": 18.1}, {"member": "Si(OSiH₃)F₂–OSiH₃", "ωB97M-V": 23.5, "PBE0-D3(BJ)": 29.1, "r²SCAN-D4": 19.9, "LC-ωPBE-D3(BJ)": 29.8, "CCSD(T)": 33.1, "ωB97M-V in C-PCM": 17.8}], "agreement": {"margin": 4.0, "all methods": {"on_each_member's_sign": {"agree": 2, "disagree": 0}, "on_each_pair's_order": {"agree": 0, "disagree": 0, "too_close_to_tell": 1}}, "PBE0-D3(BJ) against ωB97M-V": {"on_each_member's_sign": {"agree": 2, "disagree": 0}, "on_each_pair's_order": {"agree": 0, "disagree": 0, "too_close_to_tell": 1}, "mean_difference": 5.8, "mean_absolute_difference_as_percent_of_the_mean_size": 23.2, "mean_absolute_difference_in_changes_between_members_as_percent_of_their_mean_size": null}, "r²SCAN-D4 against ωB97M-V": {"on_each_member's_sign": {"agree": 2, "disagree": 0}, "on_each_pair's_order": {"agree": 0, "disagree": 0, "too_close_to_tell": 1}, "mean_difference": -3.2, "mean_absolute_difference_as_percent_of_the_mean_size": 12.8, "mean_absolute_difference_in_changes_between_members_as_percent_of_their_mean_size": null}, "LC-ωPBE-D3(BJ) against ωB97M-V": {"on_each_member's_sign": {"agree": 2, "disagree": 0}, "on_each_pair's_order": {"agree": 0, "disagree": 0, "too_close_to_tell": 1}, "mean_difference": 7.0, "mean_absolute_difference_as_percent_of_the_mean_size": 27.9, "mean_absolute_difference_in_changes_between_members_as_percent_of_their_mean_size": null}, "CCSD(T) against ωB97M-V": {"on_each_member's_sign": {"agree": 2, "disagree": 0}, "on_each_pair's_order": {"agree": 0, "disagree": 0, "too_close_to_tell": 1}, "mean_difference": 7.55, "mean_absolute_difference_as_percent_of_the_mean_size": 30.1, "mean_absolute_difference_in_changes_between_members_as_percent_of_their_mean_size": null}, "ωB97M-V in C-PCM against ωB97M-V": {"on_each_member's_sign": {"agree": 2, "disagree": 0}, "on_each_pair's_order": {"agree": 0, "disagree": 0, "too_close_to_tell": 1}, "mean_difference": -7.1, "mean_absolute_difference_as_percent_of_the_mean_size": 28.3, "mean_absolute_difference_in_changes_between_members_as_percent_of_their_mean_size": null}}}]}